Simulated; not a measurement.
{"formula": "PtZnIn4", "space_group": "P4/mmm", "property": "plasma frequency and Fermi velocity", "method": {"name": "r²SCAN", "program": "The DFT code and BoltzTraP2 26.3.1", "known_error": "In our tests on 28 metals, its plasma frequencies missed the measured ones by 13% in the median and were mostly too high, most of all in the magnets Fe and FeSn, at 1.7 and 2.6 times the measured."}, "notes": ["BoltzTraP2 interpolated the bands from 913 irreducible k-points. The sums over the Fermi surface are at 300 K, without spin–orbit coupling. The plasma frequency is Drude's, unscreened. All electrons are taken to have one mean free path λ, which isn't calculated. Correlations that make electrons heavier are left out."], "structure": {"cell": {"a": 4.573, "c": 6.411}, "sites": [["Pt", "1a", 0, 0, 0], ["Zn", "1d", 0.5, 0.5, 0.5], ["In", "4i", 0, 0.5, 0.2456]], "relaxed_in": "r²SCAN", "starting_structure": "a guess, made by putting other elements into another crystal's structure, and relaxing or resizing it with learned potentials"}, "values": {"plasma_frequency_eV": 6.86, "rms_fermi_velocity_1e5_m_per_s": 11.2, "resistivity_times_mean_free_path_1e-16_ohm_m2": 12.3}, "ground_state": {"method": "r²SCAN", "program": "dft", "energy_above_hull_meV_per_atom": 0, "magnetic_order": "none"}, "notes_on_the_results": {"notes": ["On their own k-mesh, these sums have 0.32 states per eV and atom at the Fermi level.", "The resistivity times λ is 12.2 × 10⁻¹⁶ Ω m² in the ab plane and 12.5 along c, with a harmonic mean of 12.3."]}, "run_times": {"this_property": ["r²SCAN single point with band energies, 2 runs (6 atoms, 360 k-points): 9 s (bands at 60 k-points) and 10 s (bands at 144 k-points) on 4 vCPUs (AMD EPYC).", "r²SCAN single point with band energies, 5 runs (6 atoms, 360 k-points): from 6 s (bands at 320 k-points) to 12 s (bands at 913 k-points) on 16 vCPUs, summing to 44 s.", "BoltzTraP2, band interpolation and Boltzmann transport, 4 runs (6 atoms, 6 bands): from 10 s (60 irreducible k-points) to 17 s (913 irreducible k-points) on 4 vCPUs (AMD EPYC), summing to 50 s.", "Together these used 16 vCPU-minutes."]}}